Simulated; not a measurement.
{"series": "Adsorption of compounds of C on bare hexagonal La₂O₃(0001)", "what_changes": "the ligands", "about": "These values are gathered from the members' own records, and the series may have further members that aren't given here. A pair of members is compared in the methods that have both. The methods disagree on it if two put it in opposite orders, each by more than any stated margin, and it's otherwise too close to tell if one is within that margin. Signs are counted likewise. A percentage is null where the mean size is within the margin. Agreement between methods doesn't show that they're right.", "quantities": [{"quantity": "adsorption energy, in eV", "methods_and_checks": ["Plane-wave PAW DFT, with one adsorbate in a periodic slab's cell. A learned potential proposed the poses, r²SCAN+rVV10 relaxed the best, and the other functionals took its lowest structure, which they relaxed again on metals and left as it was elsewhere, so another form may be lower in them. Each value is for the lowest structure found in which the adsorbate stays whole, counted from the clean slab and the free adsorbate, and is negative for binding. A member that reacted in every start, or in effect in its lowest structure, is missing. Reactions weren't searched for and no barrier was calculated, so a member with no remark on a lower product may be only metastable too. Members can also differ in their cell, as each one's coverage shows, and unlike surfaces in their slab's thickness and in how fully they're ended."], "members": [{"member": "CH4", "note": "0.8 per nm²; C partly bonded to the surface's La at 3.27 Å", "r²SCAN+rVV10": -0.21, "rev-vdW-DF2": -0.16, "RPBE-D3": -0.18, "HSE06-D3": -0.27, "ωB97M-V": -0.22}, {"member": "CHF3", "note": "0.8 per nm²; F bonded to the surface's La at 2.95 Å; its class is unchecked against measurements", "r²SCAN+rVV10": -0.39, "rev-vdW-DF2": -0.27, "RPBE-D3": -0.21, "HSE06-D3": -0.35, "ωB97M-V": -0.38}, {"member": "CF4", "note": "0.8 per nm²; F bonded to the surface's La at 2.96 Å; its class is unchecked against measurements", "r²SCAN+rVV10": -0.29, "rev-vdW-DF2": -0.18, "RPBE-D3": -0.12, "HSE06-D3": -0.24, "ωB97M-V": -0.27}], "agreement": {"margin": 0.05, "all methods": {"on_each_member's_sign": {"agree": 3, "disagree": 0}, "on_each_pair's_order": {"agree": 1, "disagree": 1, "too_close_to_tell": 1}}, "rev-vdW-DF2 against r²SCAN+rVV10": {"on_each_member's_sign": {"agree": 3, "disagree": 0}, "on_each_pair's_order": {"agree": 2, "disagree": 0, "too_close_to_tell": 1}, "mean_difference": 0.0933, "mean_absolute_difference_as_percent_of_the_mean_size": 31.5, "mean_absolute_difference_in_changes_between_members_as_percent_of_their_mean_size": 38.9}, "RPBE-D3 against r²SCAN+rVV10": {"on_each_member's_sign": {"agree": 3, "disagree": 0}, "on_each_pair's_order": {"agree": 1, "disagree": 1, "too_close_to_tell": 1}, "mean_difference": 0.127, "mean_absolute_difference_as_percent_of_the_mean_size": 42.7, "mean_absolute_difference_in_changes_between_members_as_percent_of_their_mean_size": 83.3}, "HSE06-D3 against r²SCAN+rVV10": {"on_each_member's_sign": {"agree": 3, "disagree": 0}, "on_each_pair's_order": {"agree": 2, "disagree": 0, "too_close_to_tell": 1}, "mean_difference": 0.01, "mean_absolute_difference_as_percent_of_the_mean_size": 16.9, "mean_absolute_difference_in_changes_between_members_as_percent_of_their_mean_size": 61.1}, "ωB97M-V against r²SCAN+rVV10": {"on_each_member's_sign": {"agree": 3, "disagree": 0}, "on_each_pair's_order": {"agree": 2, "disagree": 0, "too_close_to_tell": 1}, "mean_difference": 0.00667, "mean_absolute_difference_as_percent_of_the_mean_size": 4.5, "mean_absolute_difference_in_changes_between_members_as_percent_of_their_mean_size": 16.7}}}]}